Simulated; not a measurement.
{"material": "P6₃/mmc InGaO₃(11-20) on P-4m2 InGaAs₂(100) [zincblende (110)]", "family": "junctions of semiconductors and insulators", "design": {"substrate": "InGaAs2", "film": "InGaO3", "fit": 1}, "method": "One abrupt interface between two stoichiometric slabs in vacuum, at 0 K, with the film strained to the substrate. Indices are on the axes of each space group's standard setting. Each crystal was relaxed beforehand in r²SCAN+rVV10 in VASP. The learned potential PET-MAD ranked its faces and endings, and with D3 chose the arrangement, and but for magnetic metals and some other magnets set the film's thinning and inner displacements and each slab's far face, which DFT holds as they are. r²SCAN+rVV10 in our DFT code (PAW, 480 eV, dipole correction) relaxed up to 6 Å on each side of the interface, and the same atoms of each slab alone, for up to three pairs of endings. The values are those of the pair with the highest work of separation less the cost of its two cuts, which is the potential's less what the bare slabs gain in DFT. Band edges are those of the unstrained bulk crystals in HSE06, plus any spin–orbit shift from r²SCAN in VASP, lined up by the atoms' potentials in each slab's middle, and followed to the interface along any field there.", "check_against_measurements": {"summary": "The valence offsets were compared with published measurements on 103 pairs, whatever face was measured, and the conduction offsets on 40, many of them derived from measured gaps. They were 0.91 and 0.93 eV off (root mean square). Half of the valence offsets were within 0.38 eV, but 19 missed by over 1 eV, and the worst by 3.9 eV. Sorted afterwards, those with a face that is said to be made neutral by a partly filled plane, or with a warning of a field, did no better than predicting no change, and those with a gap of over 6 eV were about 1.2 eV off. The work and the dipole are unchecked. About a fifth of the library was added after this comparison: most of its magnets, ordered alloys and semimetals, every crystal of over 24 atoms, and those with Pr, Nd or a noble gas.", "properties": {"valence offset": {"bar": "missed, with a mean error in a change of 0.92 eV, against a bar of 0.35 and 1.76 for predicting no change", "least_change_taken_as_resolved": "0.95 eV"}, "conduction offset": {"bar": "missed, with a mean error in a change of 0.70 eV, against a bar of 0.35 and 1.42 for predicting no change", "least_change_taken_as_resolved": "0.95 eV"}}}, "warnings": ["Under this face, InGaAs₂'s ordered cell has planes with unlike shares of In and Ga, where a random alloy's are alike. So its bare levels and the values belong to this ordering and ending, and needn't be the alloy's.", "InGaAs₂ is a small ordered cell, which stands for a crystal whose mixed atoms are usually disordered. Its gap and band edges may differ from a random one's by a few tenths of an eV.", "Nothing tests how far the two crystals would react in time, or whether this interface could be grown. Other faces, endings or oxygen contents can give very different values."], "caution": "Some of these results are doubtful; see the notes after them.", "substrate": {"formula": "InGaAs2", "space_group": "P-4m2", "lattice_lengths_A": [4.129, 4.129, 5.929], "face": "(100)", "cells_in_the_ending": 1, "outer_planes_before_relaxing": "InAs, GaAs at 2.1 Å", "on_the_relaxed_bare_face": "each element's outermost atom lies at a depth of 0.0 Å for As, 0.6 Å for In and 2.2 Å for Ga", "hse06_gap_eV": 0.56, "r2scan_rvv10_gap_without_spin_orbit_coupling_eV": 0.33, "spin_orbit_coupling_included": true, "bare_ionisation_energy_eV": 4.94, "bare_electron_affinity_eV": 4.38}, "film": {"formula": "InGaO3", "space_group": "P6_3/mmc", "lattice_lengths_A": [3.322, 3.322, 12.027], "face": "(11-20)", "cells_in_the_ending": 1, "outer_planes_before_relaxing": "In₂Ga₂O₆, In₂Ga₂O₆ at 1.7 Å", "on_the_relaxed_bare_face": "each element's outermost atom lies at a depth of 0.0 Å for O, 0.2 Å for In and 0.3 Å for Ga", "note": "The lattice lengths are the unstrained crystal's, and the bare levels the strained film's.", "hse06_gap_eV": 3.3, "r2scan_rvv10_gap_without_spin_orbit_coupling_eV": 2.19, "spin_orbit_coupling_included": true, "bare_ionisation_energy_eV": 7.25, "bare_electron_affinity_eV": 3.96}, "fit": "1 cell of InGaO₃(11-20) on 3 of InGaAs₂(100), with [1-100] along [001], in 73.4 Å² and 182 atoms; the film is strained by +3.1% and +3.0% in the plane and −2.4% along its normal", "values": {"valence_offset_eV": -2.62, "conduction_offset_eV": 0.12, "work_of_separation_J_per_m2": 1.18, "shortest_distance_across_A": 2.1, "interface_dipole_eV": -0.3, "alignment": "between types I and II, as the two conduction edges are nearly level"}, "standard_errors": {}, "definitions": {"valence_offset_eV": "The film's valence edge less the substrate's.", "conduction_offset_eV": "The film's conduction edge less the substrate's.", "work_of_separation_J_per_m2": "The energy to part the interface into two relaxed slabs, with the film still strained.", "shortest_distance_across_A": "The shortest distance between an atom of the substrate and one of the film.", "interface_dipole_eV": "How far joining raises the film's levels against the substrate's, from where a common vacuum level puts them."}, "search": ["the learned potential PET-MAD, with D3's dispersion, relaxed 32 placings of 2 pairs of endings, and has a work of separation of 1.10 J/m² for this one", "InGaAs₂ ends, before relaxing and in one cell of its face, in InAs, GaAs at 2.1 Å", "InGaO₃ ends, before relaxing and in one cell of its face, in In₂Ga₂O₆, In₂Ga₂O₆ at 1.7 Å", "InGaAs₂'s indices are on its ordered cell's axes, and its (100) is the (110) face of its parent zincblende"], "other_endings": ["in the same DFT with InGaAs₂ ending in GaAs, InAs at 2.1 Å, which ranks 0.13 J/m² behind: valence offset −2.63 eV, conduction offset +0.11 eV, dipole −0.56 eV and work of separation 1.05 J/m², with a bare ionisation energy of 5.18 eV for InGaAs₂ and O–Ga nearest across (its joined cell's furthest atom, of O, moved 0.81 Å)"], "bonding": "shortest distance across 2.10 Å (O–In, the film's atom first); contacts within 1.17 times their covalent radii and 0.7 Å of both atoms' shortest: O–In 4.1 per nm² at 2.10–2.16 Å, In–As 2.7 per nm² at 2.55–2.61 Å", "structure": {"cell_A": [[0.0, 5.929, 0.0], [-12.386, 0.0, 0.0], [0.0, 0.0, 56.0]], "symbols": "Ga As In As Ga As In As Ga As In As Ga As In As Ga As In As Ga As In As Ga As In As Ga As In As Ga As In As Ga As In As Ga As In As Ga As In As Ga As In As Ga As In As Ga As In As Ga As In As Ga As In As Ga As In As In In Ga Ga O O O O O O In In Ga Ga O O O O O O In In Ga Ga O O O O O O In In Ga Ga O O O O O O In In Ga Ga O O O O O O In In Ga Ga O O O O O O In In Ga Ga O O O O O O In In Ga Ga O O O O O O In In Ga Ga O O O O O O In In Ga Ga O O O O O O In In Ga Ga O O O O O O", "substrate_atoms": 72, "positions_from_the_learned_potential_A": [[-6.2, 2.57, 8.01], [-8.26, 1.47, 7.24], [-8.26, 0.03, 9.48], [-6.19, 4.35, 9.67], [-6.19, 2.94, 11.71], [-8.26, 1.56, 11.65], [-8.26, 0.0, 13.75], [-6.19, 4.33, 13.75], [-6.19, 2.96, 15.81], [-8.26, 1.6, 15.81], [-8.26, 0.0, 17.88], [-6.19, 4.33, 17.88], [-6.19, 2.96, 19.94], [-8.26, 1.6, 19.94], [-8.26, 0.0, 22.01], [-6.19, 4.33, 22.01], [-6.19, 2.96, 24.07], [-8.26, 1.6, 24.07], [-8.25, 0.0, 26.14], [-6.18, 4.36, 26.07], [-6.2, 3.08, 28.15], [-8.2, 1.57, 28.21], [-8.11, 5.77, 30.2], [-6.15, 4.04, 30.33], [-2.07, 2.57, 8.01], [-4.13, 1.47, 7.24], [-4.13, 0.03, 9.48], [-2.07, 4.35, 9.67], [-2.06, 2.94, 11.71], [-4.13, 1.56, 11.65], [-4.13, 0.0, 13.75], [-2.06, 4.33, 13.75], [-2.06, 2.96, 15.81], [-4.13, 1.6, 15.81], [-4.13, 0.0, 17.88], [-2.06, 4.33, 17.88], [-2.06, 2.96, 19.94], [-4.13, 1.6, 19.94], [-4.13, 0.0, 22.01], [-2.06, 4.33, 22.01], [-2.06, 2.96, 24.07], [-4.13, 1.6, 24.07], [-4.11, 0.05, 26.19], [-2.09, 4.32, 26.14], [-2.11, 3.04, 28.28], [-4.16, 1.68, 28.26], [-4.38, 0.01, 30.26], [-2.1, 4.63, 30.2], [-10.33, 2.57, 8.01], [-0.0, 1.47, 7.24], [-12.39, 0.03, 9.48], [-10.32, 4.35, 9.67], [-10.32, 2.94, 11.71], [-12.38, 1.56, 11.65], [0.0, 0.0, 13.75], [-10.32, 4.33, 13.75], [-10.32, 2.96, 15.81], [0.0, 1.6, 15.81], [0.0, 0.0, 17.88], [-10.32, 4.33, 17.88], [-10.32, 2.96, 19.94], [0.0, 1.6, 19.94], [0.0, 0.0, 22.01], [-10.32, 4.33, 22.01], [-10.32, 2.96, 24.07], [0.0, 1.6, 24.07], [-0.03, 5.92, 26.14], [-10.32, 4.33, 26.11], [-10.3, 2.85, 28.09], [-0.05, 1.64, 28.18], [-12.17, 0.04, 30.19], [-10.23, 4.3, 30.03], [-3.05, 3.7, 48.55], [-9.24, 3.69, 48.56], [-0.26, 2.08, 48.49], [-6.45, 5.29, 48.49], [-0.63, 3.89, 48.68], [-6.82, 3.49, 48.67], [-2.18, 1.78, 48.75], [-4.52, 5.31, 48.68], [-8.37, 5.6, 48.76], [-10.71, 2.07, 48.69], [-3.45, 0.72, 47.21], [-9.64, 0.73, 47.22], [-0.27, 4.8, 47.11], [-6.46, 2.58, 47.1], [-0.21, 0.78, 47.1], [-6.4, 0.67, 47.09], [-2.31, 4.85, 46.93], [-4.44, 2.65, 47.17], [-8.5, 2.53, 46.94], [-10.63, 4.73, 47.17], [-3.45, 3.7, 45.44], [-9.64, 3.68, 45.46], [-0.32, 1.74, 45.45], [-6.51, 5.64, 45.44], [-0.25, 3.69, 45.51], [-6.44, 3.69, 45.51], [-2.32, 1.77, 45.5], [-4.5, 5.65, 45.46], [-8.51, 5.61, 45.5], [-10.69, 1.72, 45.46], [-3.4, 0.72, 43.87], [-9.59, 0.73, 43.87], [-0.3, 4.66, 43.87], [-6.51, 2.72, 43.86], [-0.3, 0.67, 43.87], [-6.5, 0.78, 43.86], [-2.31, 4.71, 43.87], [-4.5, 2.66, 43.87], [-8.51, 2.72, 43.87], [-10.68, 4.67, 43.87], [-3.4, 3.69, 42.24], [-9.59, 3.69, 42.25], [-0.3, 1.69, 42.25], [-6.51, 5.68, 42.24], [-0.3, 3.64, 42.25], [-6.5, 3.74, 42.24], [-2.31, 1.75, 42.25], [-4.5, 5.63, 42.24], [-8.51, 5.68, 42.25], [-10.68, 1.7, 42.25], [-3.4, 0.72, 40.62], [-9.59, 0.73, 40.63], [-0.3, 4.66, 40.63], [-6.51, 2.72, 40.62], [-0.3, 0.67, 40.63], [-6.5, 0.78, 40.62], [-2.31, 4.71, 40.63], [-4.5, 2.66, 40.62], [-8.51, 2.72, 40.63], [-10.68, 4.67, 40.63], [-3.4, 3.69, 39.0], [-9.59, 3.69, 39.01], [-0.3, 1.69, 39.01], [-6.51, 5.68, 39.0], [-0.3, 3.64, 39.01], [-6.5, 3.74, 39.0], [-2.31, 1.75, 39.0], [-4.5, 5.63, 39.0], [-8.51, 5.68, 39.01], [-10.68, 1.7, 39.01], [-3.4, 0.72, 37.38], [-9.59, 0.73, 37.39], [-0.3, 4.66, 37.39], [-6.51, 2.72, 37.38], [-0.3, 0.67, 37.39], [-6.5, 0.78, 37.38], [-2.31, 4.71, 37.38], [-4.5, 2.66, 37.38], [-8.51, 2.72, 37.39], [-10.68, 4.67, 37.39], [-3.37, 3.72, 35.77], [-9.64, 3.66, 35.71], [-0.26, 1.73, 35.86], [-6.52, 5.72, 35.78], [-0.3, 3.66, 35.8], [-6.42, 3.8, 35.89], [-2.34, 1.77, 35.72], [-4.48, 5.68, 35.65], [-8.51, 5.61, 35.72], [-10.69, 1.71, 35.81], [-3.42, 0.74, 34.05], [-9.43, 0.63, 34.04], [-0.27, 4.71, 34.23], [-6.2, 2.99, 34.22], [-0.33, 0.65, 34.33], [-6.58, 1.17, 34.41], [-2.28, 4.74, 34.06], [-4.33, 2.85, 33.95], [-9.13, 2.63, 33.84], [-10.65, 4.85, 34.05], [-2.97, 3.57, 32.42], [-10.36, 3.38, 32.4], [-0.5, 1.65, 32.78], [-6.51, 0.1, 32.83], [-0.11, 3.45, 32.87], [-6.92, 4.37, 33.38], [-2.28, 1.58, 32.43], [-4.74, 0.32, 32.34], [-8.16, 0.58, 32.15], [-11.44, 1.17, 31.79]], "relaxed_positions_A": [[-6.2, 2.57, 8.01], [-8.26, 1.47, 7.24], [-8.26, 0.03, 9.48], [-6.19, 4.35, 9.67], [-6.19, 2.94, 11.71], [-8.26, 1.56, 11.65], [-8.26, 0.0, 13.75], [-6.19, 4.33, 13.75], [-6.19, 2.96, 15.81], [-8.26, 1.6, 15.81], [-8.26, 0.0, 17.88], [-6.19, 4.33, 17.88], [-6.19, 2.96, 19.94], [-8.26, 1.6, 19.94], [-8.26, 0.0, 22.01], [-6.19, 4.33, 22.01], [-6.19, 2.96, 24.07], [-8.26, 1.6, 24.07], [-8.25, 0.0, 26.14], [-6.17, 4.37, 26.07], [-6.2, 3.09, 28.15], [-8.2, 1.58, 28.21], [-8.11, 5.77, 30.18], [-6.14, 4.04, 30.35], [-2.07, 2.57, 8.01], [-4.13, 1.47, 7.24], [-4.13, 0.03, 9.48], [-2.07, 4.35, 9.67], [-2.06, 2.94, 11.71], [-4.13, 1.56, 11.65], [-4.13, 0.0, 13.75], [-2.06, 4.33, 13.75], [-2.06, 2.96, 15.81], [-4.13, 1.6, 15.81], [-4.13, 0.0, 17.88], [-2.06, 4.33, 17.88], [-2.06, 2.96, 19.94], [-4.13, 1.6, 19.94], [-4.13, 0.0, 22.01], [-2.06, 4.33, 22.01], [-2.06, 2.96, 24.07], [-4.13, 1.6, 24.07], [-4.11, 0.06, 26.19], [-2.08, 4.33, 26.15], [-2.11, 3.05, 28.28], [-4.17, 1.7, 28.26], [-4.35, 0.01, 30.24], [-2.08, 4.63, 30.22], [-10.33, 2.57, 8.01], [-0.0, 1.47, 7.24], [-12.39, 0.03, 9.48], [-10.32, 4.35, 9.67], [-10.32, 2.94, 11.71], [-12.38, 1.56, 11.65], [0.0, 0.0, 13.75], [-10.32, 4.33, 13.75], [-10.32, 2.96, 15.81], [0.0, 1.6, 15.81], [0.0, 0.0, 17.88], [-10.32, 4.33, 17.88], [-10.32, 2.96, 19.94], [0.0, 1.6, 19.94], [0.0, 0.0, 22.01], [-10.32, 4.33, 22.01], [-10.32, 2.96, 24.07], [0.0, 1.6, 24.07], [-0.03, 5.92, 26.14], [-10.32, 4.34, 26.11], [-10.3, 2.84, 28.07], [-0.05, 1.64, 28.2], [-12.13, 0.03, 30.2], [-10.21, 4.28, 30.03], [-3.05, 3.67, 48.54], [-9.24, 3.66, 48.55], [-0.26, 2.06, 48.48], [-6.45, 5.27, 48.48], [-0.64, 3.86, 48.67], [-6.83, 3.47, 48.66], [-2.19, 1.75, 48.74], [-4.53, 5.28, 48.67], [-8.38, 5.58, 48.75], [-10.72, 2.05, 48.68], [-3.45, 0.7, 47.2], [-9.65, 0.71, 47.21], [-0.27, 4.78, 47.1], [-6.46, 2.56, 47.09], [-0.22, 0.76, 47.09], [-6.41, 0.65, 47.08], [-2.32, 4.83, 46.92], [-4.45, 2.63, 47.16], [-8.51, 2.51, 46.93], [-10.64, 4.71, 47.17], [-3.46, 3.68, 45.44], [-9.65, 3.65, 45.45], [-0.32, 1.72, 45.44], [-6.52, 5.61, 45.43], [-0.25, 3.67, 45.51], [-6.45, 3.67, 45.5], [-2.32, 1.75, 45.49], [-4.51, 5.63, 45.45], [-8.52, 5.59, 45.49], [-10.7, 1.7, 45.45], [-3.41, 0.7, 43.86], [-9.6, 0.7, 43.86], [-0.31, 4.64, 43.86], [-6.51, 2.7, 43.86], [-0.31, 0.65, 43.86], [-6.51, 0.76, 43.86], [-2.32, 4.69, 43.86], [-4.5, 2.64, 43.86], [-8.52, 2.69, 43.86], [-10.69, 4.65, 43.86], [-3.41, 3.66, 42.24], [-9.6, 3.67, 42.24], [-0.31, 1.67, 42.24], [-6.51, 5.66, 42.24], [-0.31, 3.61, 42.24], [-6.51, 3.72, 42.24], [-2.32, 1.72, 42.24], [-4.5, 5.61, 42.24], [-8.52, 5.66, 42.24], [-10.69, 1.68, 42.24], [-3.41, 0.7, 40.62], [-9.6, 0.7, 40.62], [-0.31, 4.64, 40.62], [-6.51, 2.7, 40.61], [-0.31, 0.65, 40.62], [-6.51, 0.76, 40.61], [-2.32, 4.69, 40.62], [-4.5, 2.64, 40.62], [-8.52, 2.69, 40.62], [-10.69, 4.65, 40.62], [-3.41, 3.66, 38.99], [-9.6, 3.67, 39.0], [-0.31, 1.67, 39.0], [-6.51, 5.66, 38.99], [-0.31, 3.61, 39.0], [-6.51, 3.72, 38.99], [-2.32, 1.72, 39.0], [-4.5, 5.61, 38.99], [-8.52, 5.66, 39.0], [-10.69, 1.68, 39.0], [-3.41, 0.7, 37.37], [-9.6, 0.7, 37.38], [-0.31, 4.64, 37.38], [-6.51, 2.7, 37.37], [-0.31, 0.65, 37.38], [-6.51, 0.76, 37.37], [-2.32, 4.69, 37.38], [-4.5, 2.64, 37.37], [-8.52, 2.69, 37.38], [-10.69, 4.65, 37.38], [-3.38, 3.7, 35.75], [-9.64, 3.64, 35.7], [-0.27, 1.71, 35.84], [-6.54, 5.7, 35.76], [-0.31, 3.64, 35.79], [-6.43, 3.79, 35.91], [-2.34, 1.75, 35.73], [-4.48, 5.66, 35.65], [-8.52, 5.61, 35.72], [-10.7, 1.71, 35.81], [-3.42, 0.73, 34.05], [-9.44, 0.61, 34.01], [-0.28, 4.69, 34.23], [-6.22, 2.98, 34.22], [-0.34, 0.63, 34.32], [-6.59, 1.17, 34.41], [-2.29, 4.72, 34.06], [-4.34, 2.84, 33.95], [-9.11, 2.62, 33.85], [-10.65, 4.83, 34.05], [-3.0, 3.56, 32.41], [-10.36, 3.36, 32.4], [-0.49, 1.64, 32.77], [-6.51, 0.11, 32.82], [-0.1, 3.43, 32.88], [-6.92, 4.42, 33.45], [-2.27, 1.58, 32.43], [-4.74, 0.32, 32.34], [-8.17, 0.58, 32.15], [-11.39, 1.17, 31.83]], "largest_force_eV_per_A": 0.047}, "notes_on_the_results": {"warnings": ["The joined cell has rearranged, moving an atom of O in InGaO₃ by 1.2 Å, and another search could end elsewhere."]}, "run_times": ["structure search with the learned potential PET-MAD and D3 (182 atoms): 533 s on 16 vCPUs (AMD EPYC).", "r²SCAN+rVV10 potentials and edges of a bulk crystal in our DFT code, 2 runs (4 to 10 atoms): 6 s each on 16 vCPUs (AMD EPYC).", "HSE06 band edges of a bulk crystal in our DFT code, 2 runs (4 to 10 atoms): 7 to 8 s each on 16 vCPUs (AMD EPYC).", "r²SCAN+rVV10 relaxation of a slab in our DFT code, 5 runs (72 to 182 atoms): 44 to 1,840 s each on 16 vCPUs (AMD EPYC, Intel Xeon).", "r²SCAN+rVV10 single point of a slab in our DFT code, 5 runs (72 to 182 atoms): 59 to 381 s each on 16 vCPUs (AMD EPYC, Intel Xeon)."]}